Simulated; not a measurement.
{"material": "Fd-3m ZnGa₂O₄(111) on Pnna BiNbO₄(010)", "family": "junctions of semiconductors and insulators", "design": {"substrate": "BiNbO4", "film": "ZnGa2O4", "fit": 1}, "method": "One abrupt interface between two stoichiometric slabs in vacuum, at 0 K, with the film strained to the substrate. Indices are on the axes of each space group's standard setting. Each crystal was relaxed beforehand in r²SCAN+rVV10 in VASP. The learned potential PET-MAD ranked its faces and endings, and with D3 chose the arrangement, and but for magnetic metals and some other magnets set the film's thinning and inner displacements and each slab's far face, which DFT holds as they are. r²SCAN+rVV10 in our DFT code (PAW, 480 eV, dipole correction) relaxed up to 6 Å on each side of the interface, and the same atoms of each slab alone, for up to three pairs of endings. The values are those of the pair with the highest work of separation less the cost of its two cuts, which is the potential's less what the bare slabs gain in DFT. Band edges are those of the unstrained bulk crystals in HSE06, plus any spin–orbit shift, lined up by the atoms' potentials in each slab's middle, and followed to the interface along any field there. The spin–orbit shifts of BiNbO₄ are HSE06's own, on that build. They're how far the whole zone's edges move, against the mean potential, when the coupling is turned on. The spin–orbit shifts of ZnGa₂O₄ are from r²SCAN in VASP. For ZnGa₂O₄, VASP's first run ended with a residual of over 0.02 in its density, so the shifts are a second's, which left the kinetic energy's density unmixed.", "check_against_measurements": {"summary": "The valence offsets were compared with published measurements on 103 pairs, whatever face was measured, and the conduction offsets on 40, many of them derived from measured gaps. They were 0.91 and 0.93 eV off (root mean square). Half of the valence offsets were within 0.38 eV, but 19 missed by over 1 eV, and the worst by 3.9 eV. Sorted afterwards, those with a face that is said to be made neutral by a partly filled plane, or with a warning of a field, did no better than predicting no change, and those with a gap of over 6 eV were about 1.2 eV off. The work and the dipole are unchecked. About a fifth of the library was added after this comparison: most of its magnets, ordered alloys and semimetals, every crystal of over 24 atoms, and those with Pr, Nd or a noble gas.", "properties": {"valence offset": {"bar": "missed, with a mean error in a change of 0.92 eV, against a bar of 0.35 and 1.76 for predicting no change", "least_change_taken_as_resolved": "0.95 eV"}, "conduction offset": {"bar": "missed, with a mean error in a change of 0.70 eV, against a bar of 0.35 and 1.42 for predicting no change", "least_change_taken_as_resolved": "0.95 eV"}}}, "known_limit": "Our DFT code often warns that a k-mesh, which is shifted off Γ, lacks the crystal's symmetry. For 107 bulk crystals with that warning, the HSE06 gaps were within 0.1 eV of VASP's. Its effect on the slabs is untested.", "warnings": ["Nothing tests how far the two crystals would react in time, or whether this interface could be grown. Other faces, endings or oxygen contents can give very different values."], "caution": "Some of these results are doubtful; see the notes after them.", "substrate": {"formula": "BiNbO4", "space_group": "Pnna", "lattice_lengths_A": [5.681, 11.672, 4.98], "face": "(010)", "cells_in_the_ending": 1, "outer_planes_before_relaxing": "Bi, O₂ at 1.2 Å, O₂ at 2.2 Å, Nb₂ at 2.9 Å (the cut goes through a plane of Bi₂, and leaves it partly filled, with Bi)", "on_the_relaxed_bare_face": "each element's outermost atom lies at a depth of 0.0 Å for Bi, 0.5 Å for O and 2.1 Å for Nb", "hse06_gap_eV": 4.03, "r2scan_rvv10_gap_without_spin_orbit_coupling_eV": 3.42, "spin_orbit_coupling_included": true, "bare_ionisation_energy_eV": 5.96, "bare_electron_affinity_eV": 1.93}, "film": {"formula": "ZnGa2O4", "space_group": "Fd-3m", "lattice_lengths_A": [8.322, 8.322, 8.322], "face": "(111)", "cells_in_the_ending": 2, "outer_planes_before_relaxing": "Ga, Zn₂ at 0.6 Å, O₈ at 1.3 Å, Ga₆ at 2.4 Å", "on_the_relaxed_bare_face": "each element's outermost atom lies at a depth of 0.0 Å for Ga, 0.7 Å for Zn and 1.0 Å for O", "note": "The lattice lengths are the unstrained crystal's, and the bare levels the strained film's.", "hse06_gap_eV": 4.41, "r2scan_rvv10_gap_without_spin_orbit_coupling_eV": 3.2, "spin_orbit_coupling_included": true, "bare_ionisation_energy_eV": 6.43, "bare_electron_affinity_eV": 2.01}, "fit": "2 cells of ZnGa₂O₄(111) on 2 of BiNbO₄(010), with [1-10] along [100], in 56.6 Å² and 208 atoms; the film is strained by −2.3% and −3.5% in the plane and +2.0% along its normal", "values": {"valence_offset_eV": -0.22, "conduction_offset_eV": 0.16, "work_of_separation_J_per_m2": 2.32, "shortest_distance_across_A": 1.76, "interface_dipole_eV": 0.24, "alignment": "straddling (type I), with the lower conduction edge in BiNbO₄ and the higher valence edge in BiNbO₄"}, "standard_errors": {}, "definitions": {"valence_offset_eV": "The film's valence edge less the substrate's.", "conduction_offset_eV": "The film's conduction edge less the substrate's.", "work_of_separation_J_per_m2": "The energy to part the interface into two relaxed slabs, with the film still strained.", "shortest_distance_across_A": "The shortest distance between an atom of the substrate and one of the film.", "interface_dipole_eV": "How far joining raises the film's levels against the substrate's, from where a common vacuum level puts them."}, "search": ["the learned potential PET-MAD, with D3's dispersion, relaxed 32 placings, and has a work of separation of 2.28 J/m² for this one", "BiNbO₄ ends, before relaxing and in one cell of its face, in Bi, O₂ at 1.2 Å, O₂ at 2.2 Å, Nb₂ at 2.9 Å (the cut goes through a plane of Bi₂, and leaves it partly filled, with Bi)", "ZnGa₂O₄(111) is made neutral by a partly filled outer plane, and ends, before relaxing and in 2 cells of its face, in Ga, Zn₂ at 0.6 Å, O₈ at 1.3 Å, Ga₆ at 2.4 Å"], "other_endings": [], "bonding": "shortest distance across 1.76 Å (Ga–O, the film's atom first); contacts within 1.17 times their covalent radii and 0.7 Å of both atoms' shortest: Ga–O 1.8 per nm² at 1.76 Å, Zn–O 3.5 per nm² at 1.96–2.01 Å, O–Bi 5.3 per nm² at 2.19–2.35 Å", "structure": {"cell_A": [[0.0, 5.681, 0.0], [-9.96, 0.0, 0.0], [0.0, 0.0, 56.0]], "symbols": "Bi O O O O Nb Nb O O O O Bi Bi O O O O Nb Nb O O O O Bi Bi O O O O Nb Nb O O O O Bi Bi O O O O Nb Nb O O O O Bi Bi O O O O Nb Nb O O O O Bi Bi O O O O Nb Nb O O O O Bi Bi O O O O Nb Nb O O O O Bi Bi O O O O Nb Nb O O O O Bi Ga Zn Zn O O O O O O O O Ga Ga Ga Ga Ga Ga O O O O O O O O Zn Zn Ga Ga Zn Zn O O O O O O O O Ga Ga Ga Ga Ga Ga O O O O O O O O Zn Zn Ga Ga Zn Zn O O O O O O O O Ga Ga Ga Ga Ga Ga O O O O O O O O Zn Zn Ga Ga Zn Zn O O O O O O O O Ga Ga Ga Ga Ga Ga O O O O O O O O Zn Zn Ga", "substrate_atoms": 96, "positions_from_the_learned_potential_A": [[-1.4, 4.16, 6.74], [-4.69, 5.04, 7.46], [-0.61, 2.34, 7.32], [-2.52, 0.7, 8.52], [-2.39, 3.71, 8.54], [-1.27, 1.89, 9.09], [-3.86, 4.85, 9.2], [-5.0, 0.7, 9.87], [-9.89, 3.49, 9.84], [-2.94, 5.19, 10.96], [-2.09, 2.36, 10.86], [-1.37, 4.26, 12.05], [-3.61, 1.42, 12.05], [-2.07, 0.47, 13.2], [-2.91, 3.31, 13.2], [-0.02, 4.88, 14.3], [-4.96, 2.04, 14.3], [-3.73, 3.7, 14.97], [-1.24, 0.86, 14.97], [-2.47, 4.88, 15.64], [-2.51, 2.04, 15.64], [-0.42, 0.47, 16.73], [-4.56, 3.31, 16.73], [-1.12, 4.26, 17.89], [-3.86, 1.42, 17.89], [-4.56, 5.21, 19.04], [-0.42, 2.37, 19.04], [-2.51, 0.8, 20.13], [-2.47, 3.64, 20.13], [-1.24, 1.98, 20.8], [-3.73, 4.82, 20.8], [-4.96, 0.8, 21.47], [-0.02, 3.64, 21.47], [-2.91, 5.21, 22.57], [-2.07, 2.37, 22.57], [-1.37, 4.26, 23.72], [-3.61, 1.42, 23.72], [-1.98, 0.52, 24.8], [-2.98, 3.38, 24.83], [-0.22, 4.61, 26.03], [-4.84, 1.85, 26.02], [-3.82, 3.58, 26.58], [-1.03, 0.62, 26.52], [-2.79, 5.03, 27.23], [-2.36, 2.04, 27.09], [-0.82, 0.39, 28.47], [-4.32, 3.07, 28.43], [-3.06, 0.94, 28.78], [-6.38, 4.16, 6.74], [-9.67, 5.04, 7.46], [-5.59, 2.34, 7.32], [-7.5, 0.7, 8.52], [-7.37, 3.71, 8.54], [-6.25, 1.89, 9.09], [-8.84, 4.85, 9.2], [-0.02, 0.7, 9.87], [-4.91, 3.49, 9.84], [-7.92, 5.19, 10.96], [-7.07, 2.36, 10.86], [-6.35, 4.26, 12.05], [-8.59, 1.42, 12.05], [-7.05, 0.47, 13.2], [-7.89, 3.31, 13.2], [-5.0, 4.88, 14.3], [-9.93, 2.04, 14.3], [-8.71, 3.7, 14.97], [-6.22, 0.86, 14.97], [-7.44, 4.88, 15.64], [-7.49, 2.04, 15.64], [-5.4, 0.47, 16.73], [-9.54, 3.31, 16.73], [-6.1, 4.26, 17.89], [-8.84, 1.42, 17.89], [-9.54, 5.21, 19.04], [-5.4, 2.37, 19.04], [-7.49, 0.8, 20.13], [-7.44, 3.64, 20.13], [-6.22, 1.98, 20.8], [-8.71, 4.82, 20.8], [-9.93, 0.8, 21.47], [-5.0, 3.64, 21.47], [-7.89, 5.21, 22.57], [-7.05, 2.37, 22.57], [-6.35, 4.26, 23.72], [-8.59, 1.42, 23.72], [-7.02, 0.51, 24.88], [-7.93, 3.36, 24.9], [-5.25, 4.65, 26.07], [-9.67, 1.78, 26.07], [-8.66, 3.58, 26.84], [-6.22, 0.75, 26.73], [-7.71, 5.06, 27.32], [-7.32, 2.15, 27.32], [-5.36, 0.45, 28.47], [-9.58, 3.24, 28.49], [-8.89, 1.11, 29.42], [-2.23, 0.93, 49.26], [-5.62, 0.92, 48.57], [-0.45, 3.77, 48.46], [-6.41, 2.46, 48.12], [-3.75, 0.93, 48.26], [-6.41, 5.07, 48.12], [-1.49, 5.29, 48.25], [-8.69, 3.77, 48.11], [-1.49, 2.25, 48.26], [-8.92, 0.93, 48.0], [-3.84, 3.77, 47.98], [-3.1, 2.39, 46.94], [-0.48, 0.93, 46.92], [-3.1, 5.15, 46.94], [-7.99, 5.19, 47.09], [-5.56, 3.77, 47.09], [-7.99, 2.35, 47.09], [-2.22, 0.93, 46.03], [-7.18, 3.77, 45.95], [-4.63, 5.09, 45.78], [-7.37, 0.93, 45.8], [-4.63, 2.45, 45.78], [-9.64, 2.24, 45.78], [-2.33, 3.77, 45.78], [-9.65, 5.29, 45.78], [-5.6, 0.93, 45.08], [-0.54, 3.77, 45.05], [-8.85, 0.93, 44.55], [-3.92, 3.77, 44.52], [-2.22, 0.93, 44.0], [-7.22, 3.77, 44.04], [-3.15, 2.46, 43.25], [-0.43, 0.93, 43.26], [-3.15, 5.07, 43.25], [-8.13, 5.3, 43.25], [-5.41, 3.77, 43.26], [-8.13, 2.23, 43.25], [-5.57, 0.93, 43.13], [-0.59, 3.77, 43.13], [-9.71, 2.35, 42.08], [-7.22, 0.93, 42.08], [-9.72, 5.19, 42.08], [-4.73, 5.19, 42.08], [-2.24, 3.77, 42.08], [-4.74, 2.35, 42.08], [-8.88, 0.93, 41.03], [-3.9, 3.77, 41.03], [-1.34, 5.07, 40.91], [-4.05, 0.93, 40.9], [-1.34, 2.46, 40.91], [-6.32, 2.23, 40.91], [-9.03, 3.77, 40.9], [-6.32, 5.3, 40.91], [-2.25, 0.93, 40.19], [-7.23, 3.77, 40.19], [-5.56, 0.93, 39.63], [-0.58, 3.77, 39.63], [-8.87, 0.93, 39.07], [-3.89, 3.77, 39.07], [-9.79, 2.46, 38.35], [-7.07, 0.93, 38.36], [-9.79, 5.07, 38.35], [-4.81, 5.3, 38.35], [-2.09, 3.77, 38.36], [-4.81, 2.23, 38.35], [-2.25, 0.93, 38.23], [-7.23, 3.77, 38.23], [-6.39, 2.35, 37.18], [-3.9, 0.93, 37.18], [-6.4, 5.19, 37.18], [-1.41, 5.19, 37.18], [-8.88, 3.77, 37.18], [-1.42, 2.35, 37.18], [-5.56, 0.93, 36.12], [-0.58, 3.77, 36.12], [-7.98, 5.07, 36.01], [-0.73, 0.93, 36.0], [-7.98, 2.46, 36.01], [-3.0, 2.23, 36.01], [-5.71, 3.77, 36.0], [-3.0, 5.3, 36.01], [-8.89, 0.93, 35.26], [-3.92, 3.76, 35.28], [-2.24, 0.92, 34.73], [-7.25, 3.77, 34.74], [-5.56, 0.91, 34.19], [-0.58, 3.76, 34.18], [-6.49, 2.45, 33.51], [-3.77, 0.91, 33.48], [-6.48, 5.07, 33.49], [-1.49, 5.29, 33.43], [-8.76, 3.77, 33.46], [-1.49, 2.23, 33.44], [-8.92, 0.92, 33.29], [-3.9, 3.76, 33.28], [-3.07, 2.31, 32.3], [-0.59, 0.92, 32.23], [-3.06, 5.19, 32.29], [-8.07, 5.16, 32.23], [-5.64, 3.74, 32.35], [-8.07, 2.37, 32.28], [-2.27, 0.93, 31.25], [-7.22, 3.75, 31.27], [-4.69, 5.09, 31.13], [-7.36, 0.95, 31.18], [-4.71, 2.38, 31.16], [-9.7, 2.28, 31.09], [-2.4, 3.78, 30.9], [-9.66, 5.33, 31.03], [-5.7, 0.9, 30.34], [-0.54, 3.84, 30.16], [-4.09, 3.75, 30.04]], "relaxed_positions_A": [[-1.4, 4.16, 6.74], [-4.69, 5.04, 7.46], [-0.61, 2.34, 7.32], [-2.52, 0.7, 8.52], [-2.39, 3.71, 8.54], [-1.27, 1.89, 9.09], [-3.86, 4.85, 9.2], [-5.0, 0.7, 9.87], [-9.89, 3.49, 9.84], [-2.94, 5.19, 10.96], [-2.09, 2.36, 10.86], [-1.37, 4.26, 12.05], [-3.61, 1.42, 12.05], [-2.07, 0.47, 13.2], [-2.91, 3.31, 13.2], [-0.02, 4.88, 14.3], [-4.96, 2.04, 14.3], [-3.73, 3.7, 14.97], [-1.24, 0.86, 14.97], [-2.47, 4.88, 15.64], [-2.51, 2.04, 15.64], [-0.42, 0.47, 16.73], [-4.56, 3.31, 16.73], [-1.12, 4.26, 17.89], [-3.86, 1.42, 17.89], [-4.56, 5.21, 19.04], [-0.42, 2.37, 19.04], [-2.51, 0.8, 20.13], [-2.47, 3.64, 20.13], [-1.24, 1.98, 20.8], [-3.73, 4.82, 20.8], [-4.96, 0.8, 21.47], [-0.02, 3.64, 21.47], [-2.91, 5.21, 22.57], [-2.07, 2.37, 22.57], [-1.37, 4.26, 23.72], [-3.61, 1.42, 23.72], [-1.98, 0.52, 24.8], [-2.99, 3.39, 24.83], [-0.22, 4.59, 26.03], [-4.84, 1.85, 26.02], [-3.81, 3.56, 26.58], [-1.03, 0.6, 26.53], [-2.79, 5.03, 27.23], [-2.36, 2.03, 27.09], [-0.82, 0.39, 28.48], [-4.31, 3.07, 28.44], [-3.07, 0.94, 28.78], [-6.38, 4.16, 6.74], [-9.67, 5.04, 7.46], [-5.59, 2.34, 7.32], [-7.5, 0.7, 8.52], [-7.37, 3.71, 8.54], [-6.25, 1.89, 9.09], [-8.84, 4.85, 9.2], [-0.02, 0.7, 9.87], [-4.91, 3.49, 9.84], [-7.92, 5.19, 10.96], [-7.07, 2.36, 10.86], [-6.35, 4.26, 12.05], [-8.59, 1.42, 12.05], [-7.05, 0.47, 13.2], [-7.89, 3.31, 13.2], [-5.0, 4.88, 14.3], [-9.93, 2.04, 14.3], [-8.71, 3.7, 14.97], [-6.22, 0.86, 14.97], [-7.44, 4.88, 15.64], [-7.49, 2.04, 15.64], [-5.4, 0.47, 16.73], [-9.54, 3.31, 16.73], [-6.1, 4.26, 17.89], [-8.84, 1.42, 17.89], [-9.54, 5.21, 19.04], [-5.4, 2.37, 19.04], [-7.49, 0.8, 20.13], [-7.44, 3.64, 20.13], [-6.22, 1.98, 20.8], [-8.71, 4.82, 20.8], [-9.93, 0.8, 21.47], [-5.0, 3.64, 21.47], [-7.89, 5.21, 22.57], [-7.05, 2.37, 22.57], [-6.35, 4.26, 23.72], [-8.59, 1.42, 23.72], [-7.02, 0.51, 24.88], [-7.93, 3.36, 24.9], [-5.25, 4.64, 26.07], [-9.67, 1.77, 26.08], [-8.65, 3.56, 26.84], [-6.22, 0.73, 26.73], [-7.71, 5.06, 27.32], [-7.32, 2.14, 27.32], [-5.36, 0.44, 28.47], [-9.58, 3.23, 28.49], [-8.9, 1.1, 29.42], [-2.23, 0.93, 49.26], [-5.62, 0.92, 48.57], [-0.46, 3.77, 48.47], [-6.41, 2.46, 48.13], [-3.76, 0.93, 48.27], [-6.41, 5.07, 48.13], [-1.49, 5.29, 48.26], [-8.7, 3.77, 48.12], [-1.5, 2.25, 48.26], [-8.92, 0.93, 48.0], [-3.84, 3.77, 47.99], [-3.1, 2.39, 46.95], [-0.48, 0.93, 46.93], [-3.11, 5.15, 46.94], [-8.0, 5.19, 47.1], [-5.56, 3.77, 47.1], [-8.0, 2.35, 47.1], [-2.22, 0.93, 46.03], [-7.19, 3.77, 45.96], [-4.63, 5.09, 45.78], [-7.37, 0.93, 45.8], [-4.63, 2.45, 45.79], [-9.65, 2.24, 45.79], [-2.34, 3.77, 45.79], [-9.65, 5.3, 45.79], [-5.61, 0.93, 45.09], [-0.54, 3.77, 45.05], [-8.85, 0.93, 44.56], [-3.93, 3.77, 44.53], [-2.23, 0.93, 44.0], [-7.22, 3.77, 44.04], [-3.16, 2.46, 43.25], [-0.44, 0.93, 43.26], [-3.15, 5.07, 43.25], [-8.13, 5.3, 43.25], [-5.42, 3.77, 43.26], [-8.13, 2.23, 43.25], [-5.58, 0.93, 43.14], [-0.6, 3.77, 43.14], [-9.72, 2.35, 42.08], [-7.23, 0.93, 42.08], [-9.72, 5.19, 42.08], [-4.74, 5.19, 42.08], [-2.25, 3.77, 42.08], [-4.74, 2.35, 42.08], [-8.88, 0.93, 41.03], [-3.9, 3.77, 41.03], [-1.34, 5.07, 40.91], [-4.06, 0.93, 40.91], [-1.34, 2.46, 40.91], [-6.32, 2.23, 40.91], [-9.04, 3.77, 40.91], [-6.32, 5.3, 40.91], [-2.26, 0.93, 40.19], [-7.24, 3.77, 40.19], [-5.57, 0.93, 39.63], [-0.59, 3.77, 39.63], [-8.88, 0.93, 39.08], [-3.9, 3.77, 39.08], [-9.79, 2.46, 38.35], [-7.08, 0.93, 38.36], [-9.79, 5.07, 38.35], [-4.82, 5.3, 38.35], [-2.1, 3.77, 38.36], [-4.81, 2.23, 38.35], [-2.26, 0.93, 38.24], [-7.23, 3.77, 38.24], [-6.4, 2.35, 37.18], [-3.91, 0.93, 37.18], [-6.4, 5.19, 37.18], [-1.42, 5.19, 37.18], [-8.89, 3.77, 37.18], [-1.42, 2.35, 37.18], [-5.56, 0.93, 36.13], [-0.58, 3.77, 36.13], [-7.98, 5.07, 36.01], [-0.74, 0.93, 36.0], [-7.98, 2.46, 36.01], [-3.0, 2.23, 36.01], [-5.72, 3.77, 36.0], [-3.0, 5.3, 36.01], [-8.89, 0.93, 35.26], [-3.92, 3.77, 35.28], [-2.24, 0.92, 34.74], [-7.25, 3.77, 34.74], [-5.57, 0.92, 34.19], [-0.58, 3.76, 34.18], [-6.49, 2.45, 33.52], [-3.77, 0.91, 33.49], [-6.48, 5.07, 33.49], [-1.49, 5.29, 33.44], [-8.76, 3.77, 33.47], [-1.5, 2.23, 33.44], [-8.93, 0.92, 33.3], [-3.9, 3.76, 33.29], [-3.07, 2.31, 32.3], [-0.6, 0.92, 32.23], [-3.06, 5.19, 32.29], [-8.07, 5.17, 32.23], [-5.64, 3.74, 32.36], [-8.07, 2.37, 32.28], [-2.27, 0.93, 31.25], [-7.22, 3.76, 31.28], [-4.7, 5.09, 31.13], [-7.36, 0.95, 31.19], [-4.71, 2.39, 31.17], [-9.7, 2.28, 31.09], [-2.41, 3.77, 30.91], [-9.66, 5.32, 31.04], [-5.7, 0.9, 30.35], [-0.55, 3.84, 30.16], [-4.1, 3.75, 30.05]], "largest_force_eV_per_A": 0.057}, "notes_on_the_results": {"warnings": ["BiNbO₄'s bare levels, and so the dipole, are those of its partly filled plane, and may be far from a real surface's. So may the line-up, where the crystals hardly bond.", "Alone, the slab of ZnGa₂O₄ carries a field, by which its bare levels were moved 0.17 eV.", "Alone, the slab of ZnGa₂O₄ has states deep in its gap, as a face that isn't fully reconstructed does. Its bare levels, the dipole and the work may therefore be far from a real surface's, and so may the line-up where the crystals hardly bond.", "The joined cell has next to no gap in r²SCAN, so the offsets depend on how the states there are filled.", "The joined cell has rearranged, moving an atom of Bi in BiNbO₄ by 1.2 Å, and another search could end elsewhere.", "The comparison with measurements had no search of the whole zone, and took every spin–orbit shift from r²SCAN, so it doesn't test how the edges of BiNbO₄ are found here."]}, "run_times": ["structure search with the learned potential PET-MAD and D3 (208 atoms): 843 s on 16 vCPUs (AMD EPYC).", "r²SCAN+rVV10 potentials and edges of a bulk crystal in our DFT code, 2 runs (14 to 24 atoms): 4 to 6 s each on 16 vCPUs (AMD EPYC).", "HSE06 band edges of a bulk crystal in our DFT code (24 atoms): 8 s on 60 vCPUs (AMD EPYC).", "HSE06 band edges of a bulk crystal in our DFT code (14 atoms): 18 s on 16 vCPUs (Intel Xeon).", "r²SCAN+rVV10 relaxation of a slab in our DFT code, 3 runs (96 to 208 atoms): 155 to 580 s each on 16 vCPUs (AMD EPYC, Intel Xeon).", "r²SCAN+rVV10 single point of a slab in our DFT code, 3 runs (96 to 208 atoms): 57 to 206 s each on 16 vCPUs (AMD EPYC, Intel Xeon).", "HSE06 band edges of BiNbO₄, at listed points and over the zone, in our DFT code (24 atoms): 23 s on 16 vCPUs (Intel Xeon).", "HSE06 band edges of BiNbO₄ over the zone, without and with spin–orbit coupling, each started from r²SCAN, in our DFT code (24 atoms): 399 s on 16 vCPUs (Intel Xeon).", "HSE06 band edges of ZnGa₂O₄, at listed points and over the zone, in our DFT code (14 atoms): 19 s on 16 vCPUs (AMD EPYC)."]}